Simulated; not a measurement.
{"property": "nucleation of a metal on a surface: a small cluster, flat against heaped", "metal": "Pt", "atoms": 3, "substrate": "bare β-Si₃N₄(0001)", "series": ["Pt clusters on bare β-Si₃N₄(0001), by the number of atoms", "Clusters of 3 atoms on bare β-Si₃N₄(0001), by the metal", "Clusters of 3 Pt atoms, by the substrate"], "slab": "The slab was cut from the bulk crystal, with five atomic planes. Its lowest layers are held at the bulk's places, and their cut bonds are capped with H. Its top was annealed with the learned potential PET-MAD-S 1.6, and r²SCAN+rVV10 then chose among several forms. Its cell has 123 atoms. This is the cleaved face, whose threefold Si and twofold N atoms have states in the gap. The crystal's own narrow channels run straight through the slab, to its held back. So a structure in which the slab's atoms have moved far can count some of that gain as binding.", "method": "Plane-wave PAW DFT, with a dipole correction, a 2×2 k-mesh and 0.03 eV of Gaussian smearing, from which the energies are extrapolated to none. r²SCAN+rVV10 (cutoff 570 eV) chose the structures. PBEsol (510 eV) and rev-vdW-DF2 (510 eV) relaxed those again wherever they give a value, with no wider search. All are on r²SCAN+rVV10's lattice. In the DFT code each final energy had a search for lower electronic states with collinear spins, which doesn't try every magnetic order. There is no spin–orbit, zero-point or thermal term, and no vibrations were calculated. The free atom is in each method's lowest state, which needn't be the real atom's.", "search": "The learned potentials PET-MAD-S v1.6.0 and PET-OMat-S v1.0.0 (with D3) and a third one relaxed 370 random, grown and altered starts, and any that split or came within 4.3 Å of its periodic image was dropped. r²SCAN+rVV10 at 450 eV on a 1×1 k-mesh shifted off Γ began to relax 17 of their low structures, and went on with 7, of which 4 had the full settings. A potential also chose some of the relaxations' steps, but every structure here ends on DFT's own forces (at most 0.06 eV/Å, or 0.08 in the other relaxed methods).", "definitions": "A cluster is heaped if an atom sits on top of others, or stands over 1.2 Å above one and clearly further from the slab, so an upright one counts. Any other is called flat, and can be tilted, puckered or even three-dimensional. Either may be a saddle. One under which a bond of the slab has parted counts apart, as reacted. Reactions, alloying and defects weren't searched for. But for their difference, the energies are of the lower of flat and heaped, and a positive binding is a gain.", "known_errors": "This method missed our own marks against measurements. In r²SCAN+rVV10, dimers' binding on metals had a median error of 47% (0.09 eV; always guessing the measured median gives 34%), too strong in 6 of 14, with the right sign in 10 of 11 changes over 0.1 eV. Lone atoms' binding, nearly all on metals, had a median error of 26% (0.53 eV; always guessing the measured median gives 15%), too strong in 21 of 26, with the right sign in 48 of 62 changes over 0.1 eV. Whether the flat cluster of six is the lower gave the observed wetting in 50 of 59 pairs, and wrongly said 'wets' in 9 and 'does not wet' in 0, while guessing that metals alone are wetted gets 50. No nitride, silica or passivated face was among these. A search of twice the effort from another seed, on 25 random pairs of this sort, ended over 0.1 eV lower for 8 of 129 structures and as much higher for 1 (by at most 1.2 eV, or 11% of that one's binding against free atoms). It found 6 forms that the first hadn't, and missed 3. With a denser mesh (and a metal one layer thicker) or a wider sheet, the binding per atom of 12 clusters of four against free atoms moved by at most 0.09 eV (2%). Heaped less flat moved by at most 0.11 eV (10% of its mean size), but for one case whose new search missed the lowest heap, by 2.0 eV.", "doubts": ["Some of these results are doubtful; see the notes after them."], "energies_eV": {"binding per atom, against lone adatoms": {"r²SCAN+rVV10": 0.29, "PBEsol": 0.05, "rev-vdW-DF2": 0.2}, "binding of the last atom, against a lone adatom": {"r²SCAN+rVV10": 0.41, "PBEsol": -0.02, "rev-vdW-DF2": 0.23}, "energy per atom over the bulk metal": {"r²SCAN+rVV10": 0.23, "PBEsol": 0.27, "rev-vdW-DF2": 0.17}, "binding per atom, against free atoms": {"r²SCAN+rVV10": 5.88, "PBEsol": 6.14, "rev-vdW-DF2": 5.73}}, "agreement_on_the_sign": {"binding per atom, against lone adatoms": "all 3 methods agree"}, "structures_in_r²SCAN+rVV10": {"surface_cell_ang": [[13.16, 0.0], [-6.58, 11.4]], "flat": {"shape": "planar", "raised_atoms": 0, "distances_between_neighbours_ang": [2.57, 2.67], "each_atom's_nearest_in_the_slab_ang": ["N 1.97", "N 1.96", "N 2.10, Si 2.26"], "heights_over_the_clean_slab's_highest_atom_but_H_ang": [1.14, 1.14, 0.84], "largest_move_of_a_slab_atom_but_H_ang": 0.42, "bader_charge_e": -0.96, "atoms'_Hirshfeld_moments_muB": [0.0, 0.0, 0.0], "moment_of_the_cell_muB": 0.0, "highest_filled_and_lowest_empty_level_on_the_mesh_from_the_vacuum_eV": [-5.18, -4.38], "binding_within_the_cluster_lifted_off_and_frozen_eV": 5.49, "binding_of_that_frozen_cluster_to_the_slab_eV": 12.15, "distance_to_its_periodic_image_ang": 9.7, "atoms_from_its_middle_ang": ["Pt -0.90 1.74 0.10", "Pt -0.27 -1.98 0.10", "Pt 1.17 0.25 -0.20"], "nearest_slab_atoms_ang": ["N -1.51 -1.33 -1.27", "N 0.12 2.67 -1.30", "N 2.57 -0.90 -1.26", "Si 1.80 2.15 -1.25", "Si -2.06 0.31 -1.25", "Si 1.53 -2.23 -1.31", "Si -1.09 -2.19 -2.75", "Si -0.81 2.56 -2.77", "N 0.63 -2.36 -2.79", "N -1.75 1.10 -2.77", "N 2.40 1.50 -2.76", "Si 3.10 -0.10 -2.69"]}, "heaped": {"shape": "planar", "raised_atoms": 1, "distances_between_neighbours_ang": [2.38, 2.52, 2.63], "each_atom's_nearest_in_the_slab_ang": ["N 2.16, Si 2.30", "N 1.94", "Si 3.53"], "heights_over_the_clean_slab's_highest_atom_but_H_ang": [1.21, 1.24, 3.07], "largest_move_of_a_slab_atom_but_H_ang": 0.32, "bader_charge_e": -0.33, "atoms'_Hirshfeld_moments_muB": [0.3, 0.7, 0.7], "moment_of_the_cell_muB": 2.0, "highest_filled_and_lowest_empty_level_on_the_mesh_from_the_vacuum_eV": [-5.67, -5.14], "binding_within_the_cluster_lifted_off_and_frozen_eV": 7.2, "binding_of_that_frozen_cluster_to_the_slab_eV": 6.82, "distance_to_its_periodic_image_ang": 10.6, "atoms_from_its_middle_ang": ["Pt -1.30 0.48 -0.63", "Pt 1.31 0.14 -0.60", "Pt -0.01 -0.62 1.23"], "nearest_slab_atoms_ang": ["N 1.39 1.10 -2.28", "N -2.76 1.24 -2.04", "Si -1.09 -1.31 -2.06", "Si 3.04 0.78 -2.11", "N -2.90 -1.54 -1.90", "Si -3.68 -0.11 -2.32", "N -0.70 -0.42 -3.56", "Si 0.30 0.97 -3.58"]}}, "lone_adatom": {"binding_against_the_free_atom_eV": {"r²SCAN+rVV10": 5.59, "PBEsol": 6.09, "rev-vdW-DF2": 5.53}, "in_r²SCAN+rVV10": {"each_atom's_nearest_in_the_slab_ang": ["N 2.14, N 2.30, Si 2.40, Si 2.41, N 2.41"], "heights_over_the_clean_slab's_highest_atom_but_H_ang": [0.17], "largest_move_of_a_slab_atom_but_H_ang": 0.35, "bader_charge_e": -0.15, "atoms'_Hirshfeld_moments_muB": [0.0], "moment_of_the_cell_muB": 0.0, "highest_filled_and_lowest_empty_level_on_the_mesh_from_the_vacuum_eV": [-6.03, -4.01]}}, "free_atom's_unpaired_electrons": {"r²SCAN+rVV10": 2.0, "PBEsol": 2.0, "rev-vdW-DF2": 2.0, "HSE06+D3(BJ)": 2.0}, "bulk_metal_cohesive_energy_eV": {"r²SCAN+rVV10": 6.11, "PBEsol": 6.41, "rev-vdW-DF2": 5.9}, "clean_slab_in_r²SCAN+rVV10": {"band_edges_from_the_vacuum_on_a_3x3_mesh_through_Gamma_eV": [-6.19, -3.34]}, "other_runs": "Those of the lone adatom, the clean slab and the other references are in this pair's record of two atoms, and each smaller cluster's in its own.", "notes_on_the_results": {"doubts": ["With 3 Pt, a heaped structure that was about 0.6 eV lower on the rough settings didn't keep that form as it was relaxed further. So the heaped one that is left lies high, and the energies that would rest on it are left out.", "The program questioned the state or energy of the free atom in PBEsol (fractionally_occupied_shell) and the free atom in rev-vdW-DF2 (fractionally_occupied_shell)."]}, "run_times": ["relaxations with a learned potential, and not DFT, 4 runs (126 atoms): 1 to 18 s each on one shared H100.", "search for a cluster's structures on the learned potential PET-MAD-S v1.6.0 (126 atoms): 690 s on 8 vCPUs (AMD EPYC).", "search for a cluster's structures on the learned potential PET-OMat-S v1.0.0 (126 atoms): 456 s on 8 vCPUs (AMD EPYC).", "r²SCAN+rVV10 points of a first look at a cluster, in the DFT code, 12 runs (126 atoms): 81 to 282 s each on 8 vCPUs (AMD EPYC, Intel Xeon).", "r²SCAN+rVV10 points of a first look at a cluster (first steps chosen on PET-MAD-S v1.6.0, corrected to them), in the DFT code, 3 runs (126 atoms): 99 to 237 s each on 8 vCPUs (AMD EPYC, Intel Xeon).", "r²SCAN+rVV10 points of a first look at a cluster (first steps chosen on PET-OMat-S v1.0.0, corrected to them), in the DFT code, 2 runs (126 atoms): 291 to 339 s each on 8 vCPUs (Intel Xeon).", "r²SCAN+rVV10 points that relax a cluster, in the DFT code, 5 runs (126 atoms): 23 to 1,050 s each on 8 vCPUs (AMD EPYC, AMD EPYC 9755, Intel Xeon).", "r²SCAN+rVV10 points that relax a cluster (first steps chosen on PET-OMat-S v1.0.0, corrected to them), in the DFT code (126 atoms): 1,265 s on 8 vCPUs (AMD EPYC).", "r²SCAN+rVV10 points that relax a cluster, with the search for lower states, in the DFT code, 4 runs (126 atoms): 786 to 4,541 s each on 16 vCPUs (AMD EPYC, AMD EPYC 9755, Intel Xeon).", "r²SCAN+rVV10 points that relax a cluster (first steps chosen on PET-MAD-S v1.6.0, corrected to them), in the DFT code (126 atoms): 238 s on 8 vCPUs (AMD EPYC 9755).", "r²SCAN+rVV10 points that relax a cluster, with the search for lower states (first steps chosen on PET-MAD-S v1.6.0, corrected to them), in the DFT code (126 atoms): 806 s on 16 vCPUs (AMD EPYC 9755).", "PBEsol points that relax a cluster, with the search for lower states, in the DFT code (126 atoms): 237 s on 16 vCPUs (Intel Xeon).", "rev-vdW-DF2 points that relax a cluster, with the search for lower states, in the DFT code (126 atoms): 261 s on 16 vCPUs (AMD EPYC).", "r²SCAN+rVV10 single points of a cluster lifted off its slab, with the search for lower states, in the DFT code, 2 runs (3 atoms): 296 to 920 s each on 8 vCPUs (AMD EPYC 9755).", "PBEsol points that relax a cluster, with the search for lower states (first steps chosen on PET-MAD-S v1.6.0, corrected to them), in the DFT code (126 atoms): 235 s on 16 vCPUs (AMD EPYC).", "rev-vdW-DF2 points that relax a cluster, with the search for lower states (first steps chosen on PET-MAD-S v1.6.0, corrected to them), in the DFT code (126 atoms): 208 s on 16 vCPUs (AMD EPYC)."]}